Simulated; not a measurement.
{"property": "local vibrational modes of a defect", "host": "zinc-blende CdTe", "formula": "CdTe", "defect": "an interstitial H", "symbol": "H_i", "charge": "-1", "space_group_of_the_host": "F-43m", "series": ["Local modes of an interstitial atom in zinc-blende CdTe", "Local modes of H_i in zinc-blende CdTe, by charge", "Local modes of H_i(-1) across hosts"], "method": "Every value is calculated by DFT, and not measured, in the plane-wave PAW program VASP 6.6.1, and is in the meta-GGA r²SCAN unless it's under another method's name. The cell has 64 sites, on the lattice of r²SCAN in our DFT code, with a shifted 2×2×2 k-mesh, a cutoff of 500 eV and the PAW files Cd_GW, H_GW and Te_GW. Its charge has a uniform background, and its forces no correction for that. Each run began with a rough one in PBEsol, from neutral atoms, whose mismatch in charge can set off a BRMIX warning there. The form and spin that it starts from were the lowest at this charge in HSE06, in a search of many sites, shapes and spins in our DFT code, on an earlier build, in which this charge is stable for some Fermi levels. That leaves out states whose carrier spreads into the host's bands. Such a search misses a lower form in about 4% of cases. r²SCAN relaxed that start, and moved the light atom (H#1) by ±0.02 Å along three axes. The other force constants began as the perfect supercell's in r²SCAN, with guessed springs for new bonds. Those that a local mode needs were then calculated, by further moves along it, until at least 95% of it lay along calculated moves. That analysis is by our own code. To compare methods, r²SCAN, the screened hybrid HSE06 and the GGAs PBEsol and RPBE were each set to relax the defect in a cell of 64 sites with one k-point, and to move it there along the highest of those modes, up to three (only the highest of a degenerate set), allowing for a small change in their shape. All keep that one lattice. Each method's own would change its values. There is no dispersion term, spin–orbit coupling, temperature or zero-point expansion of the lattice.", "lab_check": "For modes of H, r²SCAN passed a check against 43 measured lines, mostly stretches, in Si, Ge, III–V and II–VI compounds and oxides. Taking the anharmonic fundamental where one is given, it was 3.3% off on average and 12% at worst, and its changes between defects in one host were 15% off, with the right sign in all 61 that were over 3%. Ten of those stretches have only a harmonic value, which was 5% too high on average. With the same anharmonic shifts, HSE06 was about 4% off (mostly too high), PBEsol 6% (mostly too low) and RPBE 3%. Over both H and heavier atoms, 45 isotope shifts were 4.6% off. Most of the measured lines were read in abstracts, reviews and tables, and no mode in a gap of the host's bands was among them.", "known_error": "No larger cell was tried in this host. In silicon, a cell of this size with this k-mesh mostly gave wavenumbers up to 3% lower than one of 216 sites, and another structure for H beside Pt or Ag. Harder PAW files at 950 eV changed 115 defects' modes by 0.5% on average and 7% at most. Moving every atom changed three defects' by at most 0.2%. A mode near a band's edge can count as local in one cell and not in another, and one can be missed if it's weakly localised, above all in a gap, or if it lies mostly on a displaced neighbour. Under 1,000 cm⁻¹ HSE06's values, which come from its forces, are now and then rough. ", "definitions": "A local mode here lies outside the perfect crystal's phonon bands (over 1% above their top, or in a gap and 2.5% clear of them), and has at least 30% of its kinetic energy on the light atoms and their neighbours. The defect's other atoms may have modes of their own, which are given apart, and only where they were calculated and lie over 2% above the bands. The point group is that of the atoms within about 3 Å of the defect, to 0.05 Å. Modes that it makes degenerate are given as one, at their mean, since the cell's shape and its k-points can split them, and can lower the point group too. Wavenumbers are harmonic unless they're called anharmonic, and are for each element's commonest isotope. Whether a mode shows in infrared absorption or Raman scattering isn't calculated. A light atom's force constants and own wavenumbers are with every other atom held, along its three principal axes, and aren't lines of a spectrum. Its quartiles are those of the wavenumbers among which its kinetic energy along that axis is shared once all atoms move. Inside the host's bands these are rough, since they rest mostly on the perfect crystal's force constants, and are no sharp lines. A small v is a vacancy.", "structure_in_r²SCAN": {"shape": "One H lies between the sites, with 2 Cd at 1.95 to 1.96 Å. Of the host's other atoms, these have drawn together: Cd–Cd from 4.64 to 3.34 Å.", "point_group": "C2v", "atoms_Å": {"H#1": "0.000 0.000 0.000", "Cd#2": "-1.004 -1.178 1.178", "Cd#3": "-1.022 1.180 -1.180"}, "largest_force_left_eV/Å": 0.008}, "electrons_in_r²SCAN": {"net_spin_μB": 0, "least_gap_within_one_spin_at_the_k_point_eV": 1.96, "energies_of_other_net_spins_above_it_unrelaxed_with_64_sites_and_one_k_point_eV": {"2 μB": 1.97}}, "top_of_the_host's_phonon_bands_in_r²SCAN": "158 cm⁻¹, from the force constants of a perfect cell of 216 sites. Those lack the long-range field of the longest longitudinal optical waves, which may lie higher, or in a gap. Without that field a gap among the optical bands can also close, and a mode in it then isn't listed.", "local_modes": [{"r²SCAN_wavenumber_cm⁻¹": 1125, "degeneracy": 1, "lies": "610% above the host's phonon bands", "motion": "H#1 moves to and fro between Cd#2 and Cd#3, lengthening one distance as it shortens the other: an asymmetric stretch.", "shares_of_its_kinetic_energy": {"H#1": 1.0}, "moves_for_a_longest_of_1": {"H#1": "0.04 0.71 -0.71"}, "changes_of_bonds_with_those_moves": {"H#1–Cd#2": 0.88, "H#1–Cd#3": -0.83}, "direction_of_H#1's_move": "3° from a ⟨110⟩ direction", "isotopes_in_r²SCAN": [{"change": "D in place of H at H#1", "wavenumber_cm⁻¹": 797, "shift_cm⁻¹": -327.8, "ratio_of_H's_to_D's": 1.411}], "by_method_with_64_sites_and_one_k_point_cm⁻¹": {"r²SCAN": 1134, "HSE06": 1134, "PBEsol": 1135, "RPBE": 1078}, "methods'_range_as_%_of_their_mean": 5.1}, {"r²SCAN_wavenumber_cm⁻¹": 889, "degeneracy": 1, "lies": "462% above the host's phonon bands", "shares_of_its_kinetic_energy": {"H#1": 0.99}, "moves_for_a_longest_of_1": {"H#1": "1.00 -0.03 0.03"}, "changes_of_bonds_with_those_moves": {"H#1–Cd#2": 0.48, "H#1–Cd#3": 0.57}, "direction_of_H#1's_move": "3° from a ⟨100⟩ direction", "isotopes_in_r²SCAN": [{"change": "D in place of H at H#1", "wavenumber_cm⁻¹": 632, "shift_cm⁻¹": -257.8, "ratio_of_H's_to_D's": 1.408}], "by_method_with_64_sites_and_one_k_point_cm⁻¹": {"r²SCAN": 876, "HSE06": 872, "PBEsol": 815, "RPBE": 847}, "methods'_range_as_%_of_their_mean": 7.2}, {"r²SCAN_wavenumber_cm⁻¹": 561, "degeneracy": 1, "lies": "254% above the host's phonon bands", "motion": "H#1 moves across its bonds to Cd#2 and Cd#3: a bend, or wag.", "shares_of_its_kinetic_energy": {"H#1": 0.99}, "moves_for_a_longest_of_1": {"H#1": "0.00 0.71 0.71"}, "direction_of_H#1's_move": "0° from a ⟨110⟩ direction", "isotopes_in_r²SCAN": [{"change": "D in place of H at H#1", "wavenumber_cm⁻¹": 398, "shift_cm⁻¹": -162.5, "ratio_of_H's_to_D's": 1.408}], "by_method_with_64_sites_and_one_k_point_cm⁻¹": {"r²SCAN": 565, "HSE06": 556, "PBEsol": 513, "RPBE": 523}, "methods'_range_as_%_of_their_mean": 9.5}], "light_atoms_in_r²SCAN": [{"atom": "H#1", "neighbours_Å": {"Cd#2": 1.946, "Cd#3": 1.957}, "angle_between_them_°": 117, "principal_axes": [{"axis": "-0.04 -0.71 0.71", "force_constant_eV/Å²": 4.67, "own_wavenumber_cm⁻¹": 1123, "quartiles_cm⁻¹": [1120, 1120, 1120]}, {"axis": "-1.00 0.03 -0.03", "force_constant_eV/Å²": 2.91, "own_wavenumber_cm⁻¹": 886, "quartiles_cm⁻¹": [890, 890, 890]}, {"axis": "0.00 0.71 0.71", "force_constant_eV/Å²": 1.16, "own_wavenumber_cm⁻¹": 559, "quartiles_cm⁻¹": [560, 560, 560]}], "harmonic_zero_point_energy_saved_by_D_meV": 46}], "bonds_by_method_with_64_sites_and_one_k_point_Å": {"mean from H#1 to Cd#2 and Cd#3": {"r²SCAN": 1.95, "HSE06": 1.959, "PBEsol": 1.948, "RPBE": 1.965}}, "host_crystal": {"primitive_cell_Å": ["3.2787 -3.2787 0.0000", "-3.2787 0.0000 -3.2787", "3.2787 3.2787 0.0000"], "supercell_matrices": {"64 sites": [[-2, -4, -2], [-2, 0, 2], [-2, 0, -2]]}}, "run_times": ["r²SCAN relaxation, force constants and local modes, in VASP, in the small cell, on a 2×2×2 k-mesh (65 atoms): 3,133 s on 32 vCPUs (AMD EPYC).", "r²SCAN relaxation and displacements, in VASP, in the small cell (65 atoms): 749 s on 32 vCPUs (AMD EPYC).", "HSE06 relaxation and displacements, in VASP, in the small cell (65 atoms): 4,302 s on 32 vCPUs (AMD EPYC).", "PBEsol relaxation and displacements, in VASP, in the small cell (65 atoms): 534 s on 32 vCPUs (Intel Xeon).", "RPBE relaxation and displacements, in VASP, in the small cell (65 atoms): 1,690 s on 32 vCPUs (AMD EPYC).", "r²SCAN single point at another spin, in VASP, in the small cell (65 atoms): 261 s on 32 vCPUs (AMD EPYC)."]}